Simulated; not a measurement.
{"property": "local vibrational modes of a defect", "host": "crystalline InGaZnO₄, with Ga and Zn ordered in rows", "formula": "InGaZnO4", "defect": "a vacancy of Zn paired with an interstitial H", "symbol": "v_Zn–H_i", "charge": "-1", "space_group_of_the_host": "P2/m", "series": ["Local modes of an interstitial H paired with another defect, in crystalline InGaZnO₄, with Ga and Zn ordered in rows", "Local modes of v_Zn–H_i in crystalline InGaZnO₄, with Ga and Zn ordered in rows, by charge", "Local modes of v_Zn–H_i(-1) across hosts"], "method": "Every value is calculated by DFT, and not measured, in the plane-wave PAW program VASP 6.6.1, and is in the meta-GGA r²SCAN unless it's under another method's name. The cell has 84 sites, on the lattice of r²SCAN in our DFT code, with one mean-value k-point, a cutoff of 500 eV and the PAW files Ga_d_GW, H_GW, In_d, O_GW_new and Zn_GW. Its charge has a uniform background, and its forces no correction for that. Each run began with a rough one in PBEsol, from neutral atoms, whose mismatch in charge can set off a BRMIX warning there. The form and spin that it starts from were the lowest at this charge in HSE06, in a search of many sites, shapes and spins in our DFT code, on an earlier build, in which this charge is stable for some Fermi levels. That leaves out states whose carrier spreads into the host's bands. Such a search misses a lower form in about 4% of cases. r²SCAN relaxed that start, and moved the light atom (H#1) by ±0.02 Å along three axes. The other force constants began as the perfect supercell's in r²SCAN, with guessed springs for new bonds. Those that a local mode needs were then calculated, by further moves along it, until at least 95% of it lay along calculated moves. That analysis is by our own code. To compare methods, the screened hybrid HSE06 and the GGAs PBEsol and RPBE were each set to relax the defect in that cell, and to move it there along the highest of those modes, up to three (only the highest of a degenerate set), allowing for a small change in their shape. All keep that one lattice. Each method's own would change its values. A stretch's anharmonic levels solve Schrödinger's equation on r²SCAN's curve along that mode alone. That leaves out its coupling to bends, rotation and the neighbours' own motion, which matters most for H between two atoms or in a strong hydrogen bond. There is no dispersion term, spin–orbit coupling, temperature or zero-point expansion of the lattice.", "lab_check": "For modes of H, r²SCAN passed a check against 43 measured lines, mostly stretches, in Si, Ge, III–V and II–VI compounds and oxides. Taking the anharmonic fundamental where one is given, it was 3.3% off on average and 12% at worst, and its changes between defects in one host were 15% off, with the right sign in all 61 that were over 3%. Ten of those stretches have only a harmonic value, which was 5% too high on average. With the same anharmonic shifts, HSE06 was about 4% off (mostly too high), PBEsol 6% (mostly too low) and RPBE 3%. Over both H and heavier atoms, 45 isotope shifts were 4.6% off. Most of the measured lines were read in abstracts, reviews and tables, and no mode in a gap of the host's bands was among them.", "known_error": "In 95 defects in oxides, nitrides and other crystals with wide gaps, a cell of about twice this size changed local modes by 0.5% on average and 2.6% at most, but for one that relaxed otherwise. A 2×2×2 k-mesh changed those of about 120 defects by 0.2% on average and 3% at most. Harder PAW files at 950 eV changed 115 defects' modes by 0.5% on average and 7% at most. Moving every atom changed three defects' by at most 0.2%. A mode near a band's edge can count as local in one cell and not in another, and one can be missed if it's weakly localised, above all in a gap, or if it lies mostly on a displaced neighbour. Under 1,000 cm⁻¹ HSE06's values, which come from its forces, are now and then rough. ", "definitions": "A local mode here lies outside the perfect crystal's phonon bands (over 1% above their top, or in a gap and 2.5% clear of them), and has at least 30% of its kinetic energy on the light atoms and their neighbours. The defect's other atoms may have modes of their own, which are given apart, and only where they were calculated and lie over 2% above the bands. The point group is that of the atoms within about 3 Å of the defect, to 0.05 Å. Modes that it makes degenerate are given as one, at their mean, since the cell's shape and its k-points can split them, and can lower the point group too. Wavenumbers are harmonic unless they're called anharmonic, and are for each element's commonest isotope. Whether a mode shows in infrared absorption or Raman scattering isn't calculated. A light atom's force constants and own wavenumbers are with every other atom held, along its three principal axes, and aren't lines of a spectrum. Its quartiles are those of the wavenumbers among which its kinetic energy along that axis is shared once all atoms move. Inside the host's bands these are rough, since they rest mostly on the perfect crystal's force constants, and are no sharp lines. A small v is a vacancy.", "structure_in_r²SCAN": {"shape": "One H lies between the sites, with 1 O at 0.98 Å. A 5-fold site of Zn is empty, 0.91 Å from the H.", "point_group": "Cs", "atoms_Å": {"H#1": "0.000 0.000 0.000", "O#2": "0.022 0.005 -0.979", "O#3": "-1.695 -1.008 1.204"}, "largest_force_left_eV/Å": 0.008}, "electrons_in_r²SCAN": {"net_spin_μB": 0, "least_gap_within_one_spin_at_the_k_point_eV": 2.86, "energies_of_other_net_spins_above_it_unrelaxed_eV": {"2 μB": 2.9}}, "top_of_the_host's_phonon_bands_in_r²SCAN": "697 cm⁻¹, from the force constants of a perfect cell of 168 sites. Those lack the long-range field of the longest longitudinal optical waves, which may lie higher, or in a gap. Without that field a gap among the optical bands can also close, and a mode in it then isn't listed.", "local_modes": [{"r²SCAN_wavenumber_cm⁻¹": 3530, "degeneracy": 1, "lies": "406% above the host's phonon bands", "motion": "It mainly stretches O#2–H#1.", "shares_of_its_kinetic_energy": {"H#1": 0.94, "O#2": 0.06}, "moves_for_a_longest_of_1": {"H#1": "-0.02 -0.01 1.00", "O#2": "0.00 0.00 -0.06"}, "changes_of_bonds_with_those_moves": {"H#1–O#2": 1.06}, "isotopes_in_r²SCAN": [{"change": "D in place of H at H#1", "wavenumber_cm⁻¹": 2570, "shift_cm⁻¹": -960.2, "ratio_of_H's_to_D's": 1.374}, {"change": "¹⁸O in place of ¹⁶O at O#2", "wavenumber_cm⁻¹": 3518, "shift_cm⁻¹": -11.5}], "anharmonic_in_r²SCAN": {"fundamental_cm⁻¹": 3344, "change_from_the_harmonic_%": -5.3, "first_overtone_cm⁻¹": 6495, "fundamental_with_D_cm⁻¹": 2472, "ratio_of_H's_to_D's": 1.353, "change_in_O#2–H#1_in_Å_and_energy_in_eV": ["-0.255 2.861", "-0.128 0.489", "0.000 0.000", "0.128 0.264", "0.255 0.801", "0.383 1.386", "0.511 1.918"]}, "by_method_cm⁻¹": {"r²SCAN": 3530, "HSE06": 3620, "PBEsol": 3368, "RPBE": 3438, "r²SCAN on a shifted 2×2×2 k-mesh": 3530}, "methods'_range_as_%_of_their_mean": 7.2}, {"r²SCAN_wavenumber_cm⁻¹": 811, "degeneracy": 1, "lies": "16% above the host's phonon bands", "motion": "H#1 moves across its bond to O#2: a bend, or wag.", "shares_of_its_kinetic_energy": {"H#1": 0.84, "O#2": 0.08}, "moves_for_a_longest_of_1": {"H#1": "-0.63 0.78 -0.01", "O#2": "0.05 -0.06 0.00"}, "isotopes_in_r²SCAN": [{"change": "D in place of H at H#1", "no_value": "It then mixes with other modes, or no longer counts as local."}, {"change": "¹⁸O in place of ¹⁶O at O#2", "wavenumber_cm⁻¹": 808, "shift_cm⁻¹": -3.3}], "by_method_cm⁻¹": {"r²SCAN": 811, "HSE06": 831, "PBEsol": 776, "RPBE": 781, "r²SCAN on a shifted 2×2×2 k-mesh": 814}, "methods'_range_as_%_of_their_mean": 6.9}, {"r²SCAN_wavenumber_cm⁻¹": 764, "degeneracy": 1, "lies": "10% above the host's phonon bands", "motion": "H#1 moves across its bond to O#2: a bend, or wag.", "shares_of_its_kinetic_energy": {"H#1": 0.8, "O#2": 0.09}, "moves_for_a_longest_of_1": {"H#1": "0.78 0.62 0.02", "O#2": "-0.07 -0.05 0.00"}, "isotopes_in_r²SCAN": [{"change": "D in place of H at H#1", "no_value": "It then mixes with other modes, or no longer counts as local."}, {"change": "¹⁸O in place of ¹⁶O at O#2", "wavenumber_cm⁻¹": 760, "shift_cm⁻¹": -3.9}], "by_method_cm⁻¹": {"r²SCAN": 764, "HSE06": 791, "PBEsol": 720, "RPBE": 732, "r²SCAN on a shifted 2×2×2 k-mesh": 766}, "methods'_range_as_%_of_their_mean": 9.6}], "light_atoms_in_r²SCAN": [{"atom": "H#1", "neighbours_Å": {"O#2": 0.98}, "nearest_N_O_or_F_that_it_faces": "O#3, at 2.31 Å from it and 2.96 Å from O#2, with an angle of 123° at the H", "principal_axes": [{"axis": "-0.02 -0.01 1.00", "force_constant_eV/Å²": 43.5, "own_wavenumber_cm⁻¹": 3427, "quartiles_cm⁻¹": [3530, 3530, 3530]}, {"axis": "-0.63 0.77 -0.01", "force_constant_eV/Å²": 2.19, "own_wavenumber_cm⁻¹": 769, "quartiles_cm⁻¹": [810, 810, 810]}, {"axis": "0.77 0.63 0.02", "force_constant_eV/Å²": 1.88, "own_wavenumber_cm⁻¹": 713, "quartiles_cm⁻¹": [760, 760, 760]}], "harmonic_zero_point_energy_saved_by_D_meV": 86}], "bonds_by_method_Å": {"H#1–O#2": {"r²SCAN": 0.98, "HSE06": 0.975, "PBEsol": 0.994, "RPBE": 0.986, "r²SCAN on a shifted 2×2×2 k-mesh": 0.98}, "H#1···O#3": {"r²SCAN": 2.311, "HSE06": 2.352, "PBEsol": 2.29, "RPBE": 2.237, "r²SCAN on a shifted 2×2×2 k-mesh": 2.312}}, "host_crystal": {"primitive_cell_Å": ["6.6346 0.0248 0.0275", "-1.6479 2.8543 0.0000", "1.6985 0.9806 8.6074"], "supercell_matrices": {"84 sites": [[1, 2, -1], [0, -2, -1], [-1, 2, 0]]}}, "run_times": ["r²SCAN relaxation, force constants and local modes, in VASP, in the small cell (84 atoms): 4,415 s on 16 vCPUs (AMD EPYC).", "HSE06 relaxation and displacements, in VASP, in the small cell (84 atoms): 3,278 s on 32 vCPUs (Intel Xeon).", "PBEsol relaxation and displacements, in VASP, in the small cell (84 atoms): 993 s on 16 vCPUs (AMD EPYC).", "RPBE relaxation and displacements, in VASP, in the small cell (84 atoms): 1,082 s on 16 vCPUs (AMD EPYC).", "r²SCAN relaxation and displacements, in VASP, in the small cell, on a 2×2×2 k-mesh (84 atoms): 1,728 s on 32 vCPUs (AMD EPYC).", "r²SCAN single point at another spin, in VASP, in the small cell (84 atoms): 494 s on 16 vCPUs (AMD EPYC)."]}